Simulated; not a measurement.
{"formula": "TiNb2B6", "space_group": "P6/mmm", "property": "orbital make-up of the electronic states", "method": {"name": "r²SCAN, with Löwdin's projections of the states", "program": "our DFT code", "known_error": "In our tests on 61 crystals, our DFT code and VASP agreed within 0.05 eV on a centre and 1 point on a share nine times in ten, but another choice of orbitals often changes a share by 10 to 60% of itself, and typically moves a centre by 0.1 eV, or by 0.3 for an early metal's d and 0.7 for a metal's p."}, "notes": ["Our DFT code projects the states on free atoms' orbitals, made orthogonal by Löwdin's method, and our own script averages over energy, so counts and shares are approximate.", "A shell's centre is the mean energy of the middle 80% of its filled states, over all its element's atoms, and its marks are the means around their 10% and 90% points. Its count includes its share of the bonds, so a formally empty shell has one too.", "Energies are from the Fermi level, and states are counted down to −17 eV. A shell may have gaps between its marks, so its centre is a mean and needn't be a level. Weight in a distant band can pull a mark far out, and the centre too.", "Densities of states are of both spins, and are converged to about 5%, except beside narrow peaks and in dips. Those at the Fermi level are averaged over about 0.1 eV, so beside a steep edge they take in its tail.", "The rest of the states lies in shells that aren't named, such as most elements' outer s, or in no orbital, as between the atoms. Most metals' empty p shells aren't projected on, so their neighbours' counts and shares take in part of that weight."], "values": {"filled_shells": {"Ti 3d": {"electrons_per_atom": 2.9, "centre_eV": -3.53, "lower_mark_eV": -8.4, "upper_mark_eV": -0.5}, "Nb 4d": {"electrons_per_atom": 4.1, "centre_eV": -4.59, "lower_mark_eV": -10.0, "upper_mark_eV": -1.0}, "B 2p": {"electrons_per_atom": 2.5, "centre_eV": -6.02, "lower_mark_eV": -10.6, "upper_mark_eV": -3.2}}, "states_at_the_fermi_level_per_eV_per_atom": 0.24, "mean_states_per_eV_per_atom_in_ranges_from_the_fermi_level": {"−1.5 to 0 eV": 0.16, "−0.3 to 0 eV": 0.24, "0 to 0.3 eV": 0.27, "0 to 1.5 eV": 0.42}, "shares_at_the_fermi_level_percent": {"Nb 4d": 51, "Ti 3d": 28, "B 2p": 19, "the rest": 2}, "states_at_the_fermi_level_per_eV_per_atom_of_its_element": {"Ti 3d": 0.59, "Nb 4d": 0.54, "B 2p": 0.069}}, "structure": {"cell": {"a": 5.338, "c": 3.281}, "sites": [["Ti", "1a", 0, 0, 0], ["Nb", "2c", "1/3", "2/3", 0], ["B", "6k", 0.3302, 0, 0.5]], "relaxed_in": "r²SCAN", "starting_structure": "a guess, made by putting other elements into a known structure and scaling its cell"}, "ground_state": {"method": "r²SCAN", "program": "our DFT code", "energy_above_hull_meV_per_atom": 0, "magnetic_order": "none"}, "notes_on_the_results": {"notes": ["Within 1.5 eV of the Fermi level the density of states, per eV and atom and averaged over about 0.1 eV, is highest (0.55) at +1.45 eV. Within 1.5 eV of the Fermi level it is lowest (0.052) at −1.45 eV."]}, "run_times": {"this_property": ["Our DFT code, r²SCAN single point with density of states (9 atoms, 704 k-points, 3,920-point k-mesh for the density of states): 25 s on 4 vCPUs (AMD EPYC)."]}}